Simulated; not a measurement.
{"property": "local vibrational modes of a defect", "host": "α-Al₂O₃", "formula": "Al2O3", "defect": "Mg on a site of Al paired with N on a site of O", "symbol": "Mg_Al–N_O", "charge": "+3", "space_group_of_the_host": "R-3c", "series": ["Local modes of N on a site of O paired with another defect, in α-Al₂O₃", "Local modes of Mg_Al–N_O in α-Al₂O₃, by charge", "Local modes of Mg_Al–N_O(+3) across hosts"], "method": "Every value is calculated by DFT, and not measured, in the plane-wave PAW program VASP 6.6.1, and is in the meta-GGA r²SCAN unless it's under another method's name. The cell has 80 sites, on the lattice of r²SCAN in our DFT code, with one mean-value k-point, a cutoff of 500 eV and the PAW files Al, Mg, N_GW_new and O_GW_new. Its charge has a uniform background, and its forces no correction for that. Each run began with a rough one in PBEsol, from neutral atoms, whose mismatch in charge can set off a BRMIX warning there. The form and spin that it starts from were the lowest at this charge in HSE06, in a search of many sites, shapes and spins in our DFT code, on an earlier build, in which this charge is stable for some Fermi levels. That leaves out states whose carrier spreads into the host's bands. Such a search misses a lower form in about 4% of cases. r²SCAN relaxed that start, and moved the light atom (N#1) by ±0.02 Å along three axes. The other force constants began as the perfect supercell's in r²SCAN, with guessed springs for new bonds. Those that a local mode needs were then calculated, by further moves along it, until at least 95% of it lay along calculated moves. That analysis is by our own code. To compare methods, the screened hybrid HSE06 and the GGAs PBEsol and RPBE were each set to relax the defect in that cell, and to move it there along the highest of those modes, up to three (only the highest of a degenerate set), allowing for a small change in their shape. All keep that one lattice. Each method's own would change its values. There is no dispersion term, spin–orbit coupling, temperature or zero-point expansion of the lattice.", "lab_check": "For modes of heavier atoms, r²SCAN passed a check against 45 measured lines in semiconductors, with none in an oxide. It found no mode for one. Its harmonic values of the rest were 2.0% off on average and 9% at worst, and its changes between defects in one host were 8% off, with the right sign in 269 of the 270 that were over 3%. HSE06 was about 2% off, and PBEsol and RPBE 3 to 4% too low. Over both H and heavier atoms, 45 isotope shifts were 4.6% off. Most of the measured lines were read in abstracts, reviews and tables, and no mode in a gap of the host's bands was among them.", "known_error": "In 95 defects in oxides, nitrides and other crystals with wide gaps, a cell of about twice this size changed local modes by 0.5% on average and 2.6% at most, but for one that relaxed otherwise. A 2×2×2 k-mesh changed those of about 120 defects by 0.2% on average and 3% at most. Harder PAW files at 950 eV changed 115 defects' modes by 0.5% on average and 7% at most. Moving every atom changed three defects' by at most 0.2%. A mode near a band's edge can count as local in one cell and not in another, and one can be missed if it's weakly localised, above all in a gap, or if it lies mostly on a displaced neighbour. Under 1,000 cm⁻¹ HSE06's values, which come from its forces, are now and then rough. ", "definitions": "A local mode here lies outside the perfect crystal's phonon bands (over 1% above their top, or in a gap and 2.5% clear of them), and has at least 30% of its kinetic energy on the light atoms and their neighbours. The defect's other atoms may have modes of their own, which are given apart, and only where they were calculated and lie over 2% above the bands. The point group is that of the atoms within about 3 Å of the defect, to 0.05 Å. Modes that it makes degenerate are given as one, at their mean, since the cell's shape and its k-points can split them, and can lower the point group too. Wavenumbers are harmonic unless they're called anharmonic, and are for each element's commonest isotope. Whether a mode shows in infrared absorption or Raman scattering isn't calculated. A light atom's force constants and own wavenumbers are with every other atom held, along its three principal axes, and aren't lines of a spectrum. Its quartiles are those of the wavenumbers among which its kinetic energy along that axis is shared once all atoms move. Inside the host's bands these are rough, since they rest mostly on the perfect crystal's force constants, and are no sharp lines. A small v is a vacancy.", "structure_in_r²SCAN": {"shape": "One Mg lies between the sites, with 5 O at 1.88 to 2.15 Å and 1 N at 2.11 Å. One N lies between the sites, with 2 O at 1.36 to 1.37 Å and 1 Mg at 2.11 Å. A 6-fold site of Al is empty, 1.44 Å from the Mg and 1.00 Å from the N. A 4-fold site of O is empty, 1.82 Å from the Mg and 1.49 Å from the N. The two empty sites are 1.86 Å apart. Those two atoms are 2.11 Å apart.", "point_group": "C1", "atoms_Å": {"N#1": "0.000 0.000 0.000", "O#2": "0.947 0.540 -0.810", "O#3": "-0.905 -0.627 -0.819", "Mg#4": "0.533 -0.812 1.872"}, "largest_force_left_eV/Å": 0.007}, "electrons_in_r²SCAN": {"net_spin_μB": 1, "moments_in_the_atoms'_spheres_μB": {"N#1": 0.54, "O#2": 0.13, "O#3": 0.08}, "least_gap_within_one_spin_at_the_k_point_eV": 1.95, "energies_of_other_net_spins_above_it_unrelaxed_eV": {"3 μB": 5.23}}, "top_of_the_host's_phonon_bands_in_r²SCAN": "877 cm⁻¹, from the force constants of a perfect cell of 190 sites. Those lack the long-range field of the longest longitudinal optical waves, which may lie higher, or in a gap. Without that field a gap among the optical bands can also close, and a mode in it then isn't listed.", "local_modes": [{"r²SCAN_wavenumber_cm⁻¹": 1122, "degeneracy": 1, "lies": "28% above the host's phonon bands", "shares_of_its_kinetic_energy": {"N#1": 0.63, "O#2": 0.21, "O#3": 0.14}, "moves_for_a_longest_of_1": {"N#1": "-0.10 -0.04 0.99", "O#2": "0.31 0.14 -0.42", "O#3": "-0.21 -0.13 -0.37", "Mg#4": "-0.02 0.03 -0.06"}, "changes_of_bonds_with_those_moves": {"N#1–O#2": 1.2, "N#1–O#3": 0.92, "N#1–Mg#4": -0.94}, "direction_of_N#1's_move": "6° from the c axis", "isotopes_in_r²SCAN": [{"change": "¹⁵N in place of ¹⁴N at N#1", "wavenumber_cm⁻¹": 1098, "shift_cm⁻¹": -23.7}], "by_method_cm⁻¹": {"r²SCAN": 1122, "HSE06": 1201, "PBEsol": 1104, "RPBE": 1082}, "methods'_range_as_%_of_their_mean": 10.5}, {"r²SCAN_wavenumber_cm⁻¹": 961, "degeneracy": 1, "lies": "10% above the host's phonon bands", "motion": "N#1 moves to and fro between O#2 and O#3, lengthening one distance as it shortens the other: an asymmetric stretch.", "shares_of_its_kinetic_energy": {"N#1": 0.51, "O#3": 0.2, "O#2": 0.13}, "moves_for_a_longest_of_1": {"N#1": "0.83 0.54 0.13", "O#2": "-0.37 -0.15 0.26", "O#3": "-0.40 -0.28 -0.31", "Mg#4": "0.04 0.03 -0.01"}, "changes_of_bonds_with_those_moves": {"N#1–O#2": -1.19, "N#1–O#3": 1.45, "N#1–Mg#4": -0.13}, "direction_of_N#1's_move": "82° from the c axis", "isotopes_in_r²SCAN": [{"change": "¹⁵N in place of ¹⁴N at N#1", "wavenumber_cm⁻¹": 945, "shift_cm⁻¹": -16.1}], "by_method_cm⁻¹": {"r²SCAN": 961, "HSE06": 1059, "PBEsol": 968, "RPBE": 939}, "methods'_range_as_%_of_their_mean": 12.1}], "light_atoms_in_r²SCAN": [{"atom": "N#1", "neighbours_Å": {"O#2": 1.358, "O#3": 1.372, "Mg#4": 2.109}, "principal_axes": [{"axis": "-0.03 -0.02 1.00", "force_constant_eV/Å²": 44.9, "own_wavenumber_cm⁻¹": 934, "quartiles_cm⁻¹": [500, 1120, 1120]}, {"axis": "0.83 0.55 0.04", "force_constant_eV/Å²": 28.8, "own_wavenumber_cm⁻¹": 748, "quartiles_cm⁻¹": [270, 960, 960]}, {"axis": "-0.55 0.83 0.00", "force_constant_eV/Å²": 8.06, "own_wavenumber_cm⁻¹": 396, "quartiles_cm⁻¹": [320, 390, 430]}]}], "bonds_by_method_Å": {"mean from N#1 to O#2 and O#3": {"r²SCAN": 1.365, "HSE06": 1.344, "PBEsol": 1.362, "RPBE": 1.375}}, "host_crystal": {"primitive_cell_Å": ["-4.7596 0.0000 0.0000", "2.3798 -4.1219 0.0000", "-2.3798 1.3740 4.3321"], "supercell_matrices": {"80 sites": [[-2, -2, 0], [-2, 0, 0], [0, 0, -2]]}}, "run_times": ["r²SCAN relaxation, force constants and local modes, in VASP, in the small cell (80 atoms): 2,577 s on 16 vCPUs (AMD EPYC).", "HSE06 relaxation and displacements, in VASP, in the small cell (80 atoms): 2,272 s on 32 vCPUs (AMD EPYC).", "PBEsol relaxation and displacements, in VASP, in the small cell (80 atoms): 319 s on 16 vCPUs (AMD EPYC).", "RPBE relaxation and displacements, in VASP, in the small cell (80 atoms): 576 s on 16 vCPUs (AMD EPYC).", "r²SCAN single point at another spin, in VASP, in the small cell (80 atoms): 308 s on 16 vCPUs (AMD EPYC)."]}